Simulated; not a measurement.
{"material": "I4/mcm Co₂B(101) on P6₃/mmc BN(0001)", "family": "metals on semiconductors and insulators", "design": {"substrate": "BN", "film": "Co2B", "fit": 1}, "method": "One abrupt interface between two stoichiometric slabs in vacuum, at 0 K, with the film strained to the substrate. Indices are on the axes of each space group's standard setting. Each crystal was relaxed beforehand in r²SCAN+rVV10 in VASP. The learned potential PET-MAD ranked its faces and endings, and with D3 chose the arrangement, and but for magnetic metals and some other magnets set the film's thinning and inner displacements and each slab's far face, which DFT holds as they are. r²SCAN+rVV10 in our DFT code (PAW, 480 eV, dipole correction) relaxed up to 6 Å on each side of the interface, and the same atoms of each slab alone, for up to three pairs of endings. The values are those of the pair with the highest work of separation less the cost of its two cuts, which is the potential's less what the bare slabs gain in DFT. Band edges are those of the unstrained bulk crystals in HSE06, plus any spin–orbit shift from r²SCAN in VASP, lined up by the atoms' potentials in each slab's middle, and followed to the interface along any field there.", "check_against_measurements": {"summary": "The barriers were compared with published measurements on 249 pairs, whatever face was measured and with a pair's two barriers related by its measured gap, and were 0.45 eV off for electrons and 0.53 for holes (root mean square), with the largest misses on wide gaps. Their differences between two substrates under one metal beat predicting none, though for electrons only narrowly without the gaps of over 5 eV, but those between two metals on one substrate didn't: they were 0.44 eV off against 0.38, though 70% of those measured at 0.2 eV or more had the right sign. The works were compared with those of 62 pairs, mostly from liquid drops on ceramics or glass and then raised by 28% (the median by which the solid metals' calculated surface energies exceed their liquids' measured surface tensions), and were 0.76 J/m² too high on average, most of all on nitrides, SiC and diamond, and their differences were worse than predicting none (1.04 against 0.54 J/m²). The dipole is unchecked. Where two metals' barriers were calculated to differ by 0.65 eV or more, the measured difference was typically a third of that, so a ranking of metals is the calculation's, and may not hold in real contacts. The 25 electron barriers that were calculated at 0.6 eV or less, with 1.5 eV or more for holes, were 0.5 eV too low on average. About a fifth of the library was added after this comparison: most of its magnets, ordered alloys and semimetals, every crystal of over 24 atoms, and those with Pr, Nd or a noble gas. Eleven electron barriers with those metals, seven of them Cr's, were then 0.77 eV off, or 0.43 without Cr on BN, which was 2.2 eV too low. Three more were stopped unfinished.", "properties": {"electron barrier": {"bar": "missed, with an error in a change of substrate of 0.63 eV, against a bar of 0.40 and 1.31 for predicting no change", "least_change_taken_as_resolved": "0.65 eV"}, "hole barrier": {"bar": "missed, with an error in a change of substrate of 0.80 eV, against a bar of 0.40 and 1.71 for predicting no change", "least_change_taken_as_resolved": "0.8 eV"}}, "failed": {"a barrier's change between two metals on one substrate": "an error of 0.44 eV, against a bar of 0.40 and 0.38 for predicting no change", "work of separation": "an error in a change of 1.04 J/m², against a bar of 0.45 and 0.54 for predicting no change"}}, "known_limit": "Against measurements of liquid metals on crystals with a gap, this method's works of separation did worse than predicting no change. They are those of ideal, clean faces, and can be many times the measured ones, above all on diamond, SiC and nitrides.", "warnings": ["Nothing tests how far the two crystals would react in time, or whether this interface could be grown. Other faces, endings or oxygen contents can give very different values."], "substrate": {"formula": "BN", "space_group": "P6_3/mmc", "lattice_lengths_A": [2.502, 2.502, 6.471], "face": "(0001)", "cells_in_the_ending": 1, "outer_planes_before_relaxing": "BN, BN at 3.2 Å", "on_the_relaxed_bare_face": "each element's outermost atom lies at a depth of 0.0 Å for B and 0.0 Å for N", "hse06_gap_eV": 5.52, "r2scan_rvv10_gap_without_spin_orbit_coupling_eV": 4.72, "spin_orbit_coupling_included": false, "bare_ionisation_energy_eV": 6.58, "bare_electron_affinity_eV": 1.07}, "film": {"formula": "Co2B", "space_group": "I4/mcm", "lattice_lengths_A": [4.914, 4.914, 4.244], "face": "(101)", "cells_in_the_ending": 1, "outer_planes_before_relaxing": "CoB, Co at 0.5 Å, CoB at 1.7 Å, Co at 2.1 Å", "on_the_relaxed_bare_face": "each element's outermost atom lies at a depth of 0.0 Å for Co and 0.3 Å for B", "note": "The lattice lengths are the unstrained crystal's, and the bare levels the strained film's.", "bare_work_function_eV": 4.47}, "fit": "4 cells of Co₂B(101) on 12 of BN(0001), with [010] along [11-20], in 65.1 Å² and 228 atoms; the film is strained by +1.8% and +0.1% in the plane and −1.1% along its normal", "values": {"electron_barrier_eV": 2.36, "hole_barrier_eV": 3.16, "work_of_separation_J_per_m2": 0.52, "shortest_distance_across_A": 2.53, "interface_dipole_eV": 1.05}, "standard_errors": {}, "definitions": {"electron_barrier_eV": "The substrate's conduction edge less the Fermi level.", "hole_barrier_eV": "The Fermi level less the substrate's valence edge.", "work_of_separation_J_per_m2": "The energy to part the interface into two relaxed slabs, with the film still strained.", "shortest_distance_across_A": "The shortest distance between an atom of the substrate and one of the film.", "interface_dipole_eV": "How far joining raises the film's levels against the substrate's, from where a common vacuum level puts them."}, "search": ["the learned potential PET-MAD, with D3's dispersion, relaxed 32 placings, and has a work of separation of 0.44 J/m² for this one", "BN ends, before relaxing and in one cell of its face, in BN, BN at 3.2 Å", "Co₂B ends, before relaxing and in one cell of its face, in CoB, Co at 0.5 Å, CoB at 1.7 Å, Co at 2.1 Å", "the potential has no spin, and was given Ni in place of Co", "in the search, ferromagnetic Co₂B kept its bulk's structure throughout"], "other_endings": [], "bonding": "shortest distance across 2.53 Å (Co–N, the film's atom first); contacts within 1.17 times their covalent radii and 0.7 Å of both atoms' shortest: none", "structure": {"cell_A": [[-5.005, 0.0, 0.0], [0.0, -13.002, 0.0], [0.0, 0.0, 43.2]], "symbols": "B N B N B N B N B N B N B N B N B N B N B N B N B N B N B N B N B N B N B N B N B N B N B N B N B N B N B N B N B N B N B N B N B N B N B N B N B N B N B N B N B N B N B N B N B N B N B N B N B N B N B N B N B N B N B N B N B N B N B N B N B N B N B N B N B N B N B N B N B N B N B N B N Co B Co Co B Co Co B Co Co B Co Co B Co Co B Co Co B Co Co B Co Co B Co Co B Co Co B Co Co B Co Co B Co Co B Co Co B Co Co B Co Co B Co Co B Co Co B Co Co B Co Co B Co Co B Co Co B Co Co B Co Co B Co Co B Co Co B Co Co B Co", "substrate_atoms": 144, "positions_from_the_learned_potential_A": [[-3.74, -9.39, 6.92], [-2.49, -10.11, 6.92], [-2.51, -10.12, 10.24], [-3.76, -9.4, 10.24], [-3.75, -9.39, 13.61], [-2.5, -10.11, 13.61], [-2.5, -10.11, 16.85], [-3.75, -9.39, 16.85], [-3.77, -9.4, 20.21], [-2.52, -10.12, 20.2], [-2.56, -10.12, 23.54], [-3.81, -9.4, 23.6], [-1.23, -9.39, 6.92], [-4.99, -10.11, 6.92], [-0.01, -10.12, 10.24], [-1.26, -9.4, 10.24], [-1.25, -9.39, 13.61], [-0.0, -10.11, 13.61], [-0.0, -10.11, 16.85], [-1.25, -9.39, 16.85], [-1.27, -9.4, 20.21], [-0.02, -10.12, 20.2], [-0.06, -10.12, 23.54], [-1.31, -9.39, 23.53], [-2.49, -7.22, 6.92], [-1.23, -7.95, 6.92], [-1.26, -7.96, 10.24], [-2.51, -7.23, 10.24], [-2.5, -7.22, 13.61], [-1.25, -7.95, 13.61], [-1.25, -7.95, 16.85], [-2.5, -7.22, 16.85], [-2.52, -7.23, 20.22], [-1.27, -7.95, 20.22], [-1.32, -7.96, 23.69], [-2.56, -7.24, 23.62], [-3.74, -5.06, 6.92], [-2.49, -5.78, 6.92], [-2.51, -5.79, 10.24], [-3.76, -5.07, 10.24], [-3.75, -5.06, 13.61], [-2.5, -5.78, 13.61], [-2.5, -5.78, 16.85], [-3.75, -5.06, 16.85], [-3.77, -5.06, 20.2], [-2.52, -5.78, 20.21], [-2.56, -5.79, 23.57], [-3.81, -5.07, 23.49], [-4.99, -7.22, 6.92], [-3.74, -7.95, 6.92], [-3.76, -7.96, 10.24], [-0.01, -7.23, 10.24], [-0.0, -7.22, 13.61], [-3.75, -7.95, 13.61], [-3.75, -7.95, 16.85], [-0.0, -7.22, 16.85], [-0.02, -7.23, 20.22], [-3.77, -7.95, 20.22], [-3.8, -7.96, 23.71], [-0.06, -7.23, 23.85], [-1.23, -5.06, 6.92], [-4.99, -5.78, 6.92], [-0.01, -5.79, 10.24], [-1.26, -5.07, 10.24], [-1.25, -5.06, 13.61], [-0.0, -5.78, 13.61], [-0.0, -5.78, 16.85], [-1.25, -5.06, 16.85], [-1.27, -5.06, 20.2], [-0.02, -5.78, 20.21], [-0.06, -5.78, 23.65], [-1.31, -5.07, 23.54], [-2.49, -2.89, 6.92], [-1.23, -3.61, 6.92], [-1.26, -3.62, 10.24], [-2.51, -2.9, 10.24], [-2.5, -2.89, 13.61], [-1.25, -3.61, 13.61], [-1.25, -3.61, 16.85], [-2.5, -2.89, 16.85], [-2.52, -2.9, 20.18], [-1.27, -3.62, 20.18], [-1.31, -3.62, 23.47], [-2.56, -2.9, 23.46], [-3.74, -0.72, 6.92], [-2.49, -1.44, 6.92], [-2.51, -1.45, 10.24], [-3.76, -0.73, 10.24], [-3.75, -0.72, 13.61], [-2.5, -1.44, 13.61], [-2.5, -1.44, 16.85], [-3.75, -0.72, 16.85], [-3.77, -0.73, 20.17], [-2.52, -1.45, 20.17], [-2.56, -1.45, 23.46], [-3.81, -0.73, 23.43], [-4.99, -2.89, 6.92], [-3.74, -3.61, 6.92], [-3.76, -3.62, 10.24], [-0.01, -2.9, 10.24], [-5.0, -2.89, 13.61], [-3.75, -3.61, 13.61], [-3.75, -3.61, 16.85], [-5.0, -2.89, 16.85], [-0.02, -2.89, 20.18], [-3.77, -3.62, 20.18], [-3.82, -3.62, 23.46], [-0.06, -2.9, 23.41], [-1.23, -0.72, 6.92], [-4.99, -1.44, 6.92], [-0.01, -1.45, 10.24], [-1.26, -0.73, 10.24], [-1.25, -0.72, 13.61], [-0.0, -1.44, 13.61], [-0.0, -1.44, 16.85], [-1.25, -0.72, 16.85], [-1.27, -0.73, 20.17], [-0.02, -1.45, 20.17], [-0.06, -1.46, 23.45], [-1.31, -0.73, 23.46], [-2.49, -11.56, 6.92], [-1.23, -12.28, 6.92], [-1.26, -12.29, 10.24], [-2.51, -11.57, 10.24], [-2.5, -11.56, 13.61], [-1.25, -12.28, 13.61], [-1.25, -12.28, 16.85], [-2.5, -11.56, 16.85], [-2.52, -11.56, 20.19], [-1.27, -12.29, 20.18], [-1.31, -12.28, 23.46], [-2.56, -11.56, 23.47], [-4.99, -11.56, 6.92], [-3.74, -12.28, 6.92], [-3.76, -12.29, 10.24], [-0.01, -11.57, 10.24], [-5.0, -11.56, 13.61], [-3.75, -12.28, 13.61], [-3.75, -12.28, 16.85], [-5.0, -11.56, 16.85], [-0.02, -11.56, 20.19], [-3.77, -12.29, 20.18], [-3.81, -12.28, 23.46], [-0.06, -11.56, 23.45], [-2.62, -12.53, 36.28], [-0.96, -0.85, 36.02], [-0.12, -11.92, 35.76], [-4.31, -0.91, 34.69], [-0.96, -2.23, 34.43], [-1.81, -0.3, 34.18], [-0.12, -12.05, 33.1], [-0.96, -10.12, 32.85], [-0.12, -1.69, 32.59], [-1.81, -0.44, 31.52], [-0.96, -11.51, 31.26], [-4.31, -12.83, 31.0], [-0.12, -1.83, 29.93], [-0.96, -12.9, 29.67], [-0.12, -10.97, 29.41], [-4.31, -12.97, 28.34], [-0.96, -1.29, 28.08], [-1.81, -12.36, 27.82], [-0.12, -11.11, 26.75], [-0.96, -2.68, 26.49], [-0.12, -0.75, 26.23], [-0.12, -9.28, 36.28], [-3.46, -10.6, 36.02], [-2.62, -8.67, 35.76], [-1.81, -10.66, 34.69], [-3.46, -11.99, 34.43], [-4.31, -10.06, 34.18], [-2.62, -8.8, 33.1], [-3.46, -6.87, 32.85], [-2.62, -11.45, 32.59], [-4.31, -10.19, 31.52], [-3.46, -8.26, 31.26], [-1.81, -9.58, 31.0], [-2.62, -11.58, 29.93], [-3.46, -9.65, 29.67], [-2.62, -7.72, 29.41], [-1.81, -9.72, 28.34], [-3.46, -11.04, 28.08], [-4.31, -9.11, 27.82], [-2.62, -7.86, 26.75], [-3.46, -12.43, 26.49], [-2.62, -10.5, 26.23], [-2.62, -6.02, 36.28], [-0.96, -7.35, 36.02], [-0.12, -5.42, 35.76], [-4.31, -7.41, 34.69], [-0.96, -8.74, 34.43], [-1.81, -6.81, 34.18], [-0.12, -5.55, 33.1], [-0.96, -3.62, 32.85], [-0.12, -8.19, 32.59], [-1.81, -6.94, 31.52], [-0.96, -5.01, 31.26], [-4.31, -6.33, 31.0], [-0.12, -8.33, 29.93], [-0.96, -6.4, 29.67], [-0.12, -4.47, 29.41], [-4.31, -6.47, 28.34], [-0.96, -7.79, 28.08], [-1.81, -5.86, 27.82], [-0.12, -4.61, 26.75], [-0.96, -9.18, 26.49], [-0.12, -7.25, 26.23], [-0.12, -2.77, 36.28], [-3.46, -4.1, 36.02], [-2.62, -2.17, 35.76], [-1.81, -4.16, 34.69], [-3.46, -5.48, 34.43], [-4.31, -3.56, 34.18], [-2.62, -2.3, 33.1], [-3.46, -0.37, 32.85], [-2.62, -4.94, 32.59], [-4.31, -3.69, 31.52], [-3.46, -1.76, 31.26], [-1.81, -3.08, 31.0], [-2.62, -5.08, 29.93], [-3.46, -3.15, 29.67], [-2.62, -1.22, 29.41], [-1.81, -3.22, 28.34], [-3.46, -4.54, 28.08], [-4.31, -2.61, 27.82], [-2.62, -1.35, 26.75], [-3.46, -5.93, 26.49], [-2.62, -4.0, 26.23]], "relaxed_positions_A": [[-3.74, -9.39, 6.92], [-2.49, -10.11, 6.92], [-2.51, -10.12, 10.24], [-3.76, -9.4, 10.24], [-3.75, -9.39, 13.61], [-2.5, -10.11, 13.61], [-2.5, -10.11, 16.85], [-3.75, -9.39, 16.85], [-3.77, -9.39, 20.14], [-2.52, -10.12, 20.13], [-2.53, -10.12, 23.38], [-3.78, -9.4, 23.44], [-1.23, -9.39, 6.92], [-4.99, -10.11, 6.92], [-0.01, -10.12, 10.24], [-1.26, -9.4, 10.24], [-1.25, -9.39, 13.61], [0.0, -10.11, 13.61], [0.0, -10.11, 16.85], [-1.25, -9.39, 16.85], [-1.27, -9.4, 20.14], [-0.02, -10.12, 20.13], [-0.03, -10.13, 23.4], [-1.28, -9.4, 23.38], [-2.49, -7.22, 6.92], [-1.23, -7.95, 6.92], [-1.26, -7.96, 10.24], [-2.51, -7.23, 10.24], [-2.5, -7.22, 13.61], [-1.25, -7.95, 13.61], [-1.25, -7.95, 16.85], [-2.5, -7.22, 16.85], [-2.52, -7.23, 20.15], [-1.27, -7.95, 20.15], [-1.29, -7.97, 23.53], [-2.53, -7.24, 23.5], [-3.74, -5.06, 6.92], [-2.49, -5.78, 6.92], [-2.51, -5.79, 10.24], [-3.76, -5.07, 10.24], [-3.75, -5.06, 13.61], [-2.5, -5.78, 13.61], [-2.5, -5.78, 16.85], [-3.75, -5.06, 16.85], [-3.77, -5.06, 20.14], [-2.52, -5.78, 20.14], [-2.53, -5.8, 23.46], [-3.78, -5.08, 23.39], [-4.99, -7.22, 6.92], [-3.74, -7.95, 6.92], [-3.76, -7.96, 10.24], [-0.01, -7.23, 10.24], [0.0, -7.22, 13.61], [-3.75, -7.95, 13.61], [-3.75, -7.95, 16.85], [0.0, -7.22, 16.85], [-0.02, -7.23, 20.15], [-3.77, -7.95, 20.16], [-3.78, -7.97, 23.55], [-0.03, -7.24, 23.67], [-1.23, -5.06, 6.92], [-4.99, -5.78, 6.92], [-0.01, -5.79, 10.24], [-1.26, -5.07, 10.24], [-1.25, -5.06, 13.61], [0.0, -5.78, 13.61], [0.0, -5.78, 16.85], [-1.25, -5.06, 16.85], [-1.27, -5.06, 20.14], [-0.02, -5.78, 20.14], [-0.03, -5.79, 23.52], [-1.28, -5.07, 23.44], [-2.49, -2.89, 6.92], [-1.23, -3.61, 6.92], [-1.26, -3.62, 10.24], [-2.51, -2.9, 10.24], [-2.5, -2.89, 13.61], [-1.25, -3.61, 13.61], [-1.25, -3.61, 16.85], [-2.5, -2.89, 16.85], [-2.52, -2.89, 20.11], [-1.27, -3.62, 20.12], [-1.28, -3.63, 23.38], [-2.54, -2.91, 23.36], [-3.74, -0.72, 6.92], [-2.49, -1.44, 6.92], [-2.51, -1.45, 10.24], [-3.76, -0.73, 10.24], [-3.75, -0.72, 13.61], [-2.5, -1.44, 13.61], [-2.5, -1.44, 16.85], [-3.75, -0.72, 16.85], [-3.77, -0.73, 20.1], [-2.52, -1.45, 20.1], [-2.53, -1.46, 23.36], [-3.78, -0.74, 23.33], [-4.99, -2.89, 6.92], [-3.74, -3.61, 6.92], [-3.76, -3.62, 10.24], [-0.01, -2.9, 10.24], [-5.0, -2.89, 13.61], [-3.75, -3.61, 13.61], [-3.75, -3.61, 16.85], [-5.0, -2.89, 16.85], [-0.02, -2.89, 20.11], [-3.77, -3.61, 20.12], [-3.79, -3.63, 23.35], [-0.03, -2.91, 23.31], [-1.23, -0.72, 6.92], [-4.99, -1.44, 6.92], [-0.01, -1.45, 10.24], [-1.26, -0.73, 10.24], [-1.25, -0.72, 13.61], [0.0, -1.44, 13.61], [0.0, -1.44, 16.85], [-1.25, -0.72, 16.85], [-1.27, -0.73, 20.1], [-0.02, -1.45, 20.1], [-0.03, -1.46, 23.33], [-1.28, -0.74, 23.36], [-2.49, -11.56, 6.92], [-1.23, -12.28, 6.92], [-1.26, -12.29, 10.24], [-2.51, -11.57, 10.24], [-2.5, -11.56, 13.61], [-1.25, -12.28, 13.61], [-1.25, -12.28, 16.85], [-2.5, -11.56, 16.85], [-2.52, -11.56, 20.11], [-1.27, -12.28, 20.11], [-1.28, -12.29, 23.35], [-2.53, -11.57, 23.35], [-4.99, -11.56, 6.92], [-3.74, -12.28, 6.92], [-3.76, -12.29, 10.24], [-0.01, -11.57, 10.24], [-5.0, -11.56, 13.61], [-3.75, -12.28, 13.61], [-3.75, -12.28, 16.85], [-5.0, -11.56, 16.85], [-0.02, -11.56, 20.11], [-3.77, -12.28, 20.1], [-3.78, -12.29, 23.36], [-0.03, -11.57, 23.35], [-2.63, -12.54, 36.27], [-0.97, -0.86, 36.01], [-0.13, -11.93, 35.75], [-4.32, -0.92, 34.68], [-0.97, -2.25, 34.42], [-1.81, -0.32, 34.16], [-0.13, -12.06, 33.09], [-0.97, -10.14, 32.84], [-0.13, -1.71, 32.58], [-1.81, -0.45, 31.51], [-0.97, -11.52, 31.25], [-4.32, -12.85, 30.99], [-0.12, -1.84, 29.92], [-0.98, -12.91, 29.65], [-0.13, -10.97, 29.39], [-4.3, -12.98, 28.36], [-0.98, -1.29, 28.05], [-1.81, -12.36, 27.78], [-0.14, -11.08, 26.71], [-0.97, -2.6, 26.59], [-0.08, -0.74, 26.28], [-0.13, -9.29, 36.27], [-3.47, -10.61, 36.01], [-2.63, -8.68, 35.75], [-1.81, -10.68, 34.68], [-3.47, -12.0, 34.42], [-4.32, -10.07, 34.16], [-2.63, -8.81, 33.09], [-3.47, -6.89, 32.84], [-2.63, -11.46, 32.58], [-4.32, -10.2, 31.51], [-3.47, -8.27, 31.25], [-1.81, -9.6, 30.99], [-2.63, -11.59, 29.92], [-3.48, -9.65, 29.65], [-2.63, -7.72, 29.39], [-1.8, -9.73, 28.34], [-3.49, -11.05, 28.04], [-4.3, -9.11, 27.77], [-2.61, -7.83, 26.7], [-3.48, -12.34, 26.6], [-2.61, -10.48, 26.26], [-2.63, -6.04, 36.27], [-0.97, -7.36, 36.01], [-0.13, -5.43, 35.75], [-4.32, -7.43, 34.68], [-0.97, -8.75, 34.42], [-1.81, -6.82, 34.16], [-0.13, -5.56, 33.09], [-0.97, -3.63, 32.84], [-0.13, -8.21, 32.58], [-1.81, -6.95, 31.51], [-0.97, -5.02, 31.25], [-4.32, -6.34, 30.99], [-0.13, -8.34, 29.91], [-0.98, -6.4, 29.65], [-0.12, -4.48, 29.39], [-4.31, -6.49, 28.33], [-0.96, -7.79, 28.0], [-1.8, -5.86, 27.77], [-0.12, -4.58, 26.73], [-0.96, -9.11, 26.57], [-0.02, -7.28, 26.2], [-0.13, -2.79, 36.27], [-3.47, -4.11, 36.01], [-2.63, -2.18, 35.75], [-1.81, -4.17, 34.68], [-3.47, -5.5, 34.42], [-4.32, -3.57, 34.16], [-2.63, -2.31, 33.09], [-3.47, -0.38, 32.84], [-2.63, -4.96, 32.58], [-4.32, -3.7, 31.51], [-3.47, -1.77, 31.25], [-1.81, -3.09, 30.99], [-2.63, -5.09, 29.91], [-3.48, -3.16, 29.65], [-2.63, -1.23, 29.4], [-1.8, -3.23, 28.36], [-3.48, -4.55, 28.04], [-4.31, -2.61, 27.78], [-2.63, -1.33, 26.73], [-3.47, -5.84, 26.59], [-2.56, -3.98, 26.27]], "largest_force_eV_per_A": 0.059}, "run_times": ["structure search with the learned potential PET-MAD and D3 (228 atoms): 732 s on 16 vCPUs (AMD EPYC).", "r²SCAN+rVV10 potentials and edges of a bulk crystal in our DFT code (4 atoms): 3 s on 16 vCPUs (AMD EPYC).", "HSE06 band edges of a bulk crystal in our DFT code (4 atoms): 4 s on 16 vCPUs (AMD EPYC).", "r²SCAN+rVV10 relaxation of a slab in our DFT code, 5 runs (84 to 228 atoms): 89 to 4,937 s each on 16 vCPUs (Intel Xeon).", "r²SCAN+rVV10 single point of a slab in our DFT code (228 atoms): 756 s on 60 vCPUs (Intel Xeon).", "r²SCAN+rVV10 single point of a slab in our DFT code, 2 runs (84 to 144 atoms): 186 to 515 s each on 16 vCPUs (Intel Xeon)."]}